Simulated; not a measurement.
{"material": "Im-3m Li(110) on Pnma GdAlO₃(100)", "family": "metals on semiconductors and insulators", "design": {"substrate": "GdAlO3", "film": "Li", "fit": 1}, "method": "One abrupt interface between two stoichiometric slabs in vacuum, at 0 K, with the film strained to the substrate. Indices are on the axes of each space group's standard setting. Each crystal was relaxed beforehand in r²SCAN+rVV10 in VASP. The learned potential PET-MAD ranked its faces and endings, and with D3 chose the arrangement, and but for magnetic metals and some other magnets set the film's thinning and inner displacements and each slab's far face, which DFT holds as they are. r²SCAN+rVV10 in our DFT code (PAW, 480 eV, dipole correction) relaxed up to 6 Å on each side of the interface, and the same atoms of each slab alone, for up to three pairs of endings. The values are those of the pair with the highest work of separation less the cost of its two cuts, which is the potential's less what the bare slabs gain in DFT. Band edges are those of the unstrained bulk crystals in HSE06, plus any spin–orbit shift from r²SCAN in VASP, lined up by the atoms' potentials in each slab's middle, and followed to the interface along any field there.", "check_against_measurements": {"summary": "The barriers were compared with published measurements on 249 pairs, whatever face was measured and with a pair's two barriers related by its measured gap, and were 0.45 eV off for electrons and 0.53 for holes (root mean square), with the largest misses on wide gaps. Their differences between two substrates under one metal beat predicting none, though for electrons only narrowly without the gaps of over 5 eV, but those between two metals on one substrate didn't: they were 0.44 eV off against 0.38, though 70% of those measured at 0.2 eV or more had the right sign. The works were compared with those of 62 pairs, mostly from liquid drops on ceramics or glass and then raised by 28% (the median by which the solid metals' calculated surface energies exceed their liquids' measured surface tensions), and were 0.76 J/m² too high on average, most of all on nitrides, SiC and diamond, and their differences were worse than predicting none (1.04 against 0.54 J/m²). The dipole is unchecked. Where two metals' barriers were calculated to differ by 0.65 eV or more, the measured difference was typically a third of that, so a ranking of metals is the calculation's, and may not hold in real contacts. The 25 electron barriers that were calculated at 0.6 eV or less, with 1.5 eV or more for holes, were 0.5 eV too low on average. About a fifth of the library was added after this comparison: most of its magnets, ordered alloys and semimetals, every crystal of over 24 atoms, and those with Pr, Nd or a noble gas. Eleven electron barriers with those metals, seven of them Cr's, were then 0.77 eV off, or 0.43 without Cr on BN, which was 2.2 eV too low. Three more were stopped unfinished.", "properties": {"electron barrier": {"bar": "missed, with an error in a change of substrate of 0.63 eV, against a bar of 0.40 and 1.31 for predicting no change", "least_change_taken_as_resolved": "0.65 eV"}, "hole barrier": {"bar": "missed, with an error in a change of substrate of 0.80 eV, against a bar of 0.40 and 1.71 for predicting no change", "least_change_taken_as_resolved": "0.8 eV"}}, "failed": {"a barrier's change between two metals on one substrate": "an error of 0.44 eV, against a bar of 0.40 and 0.38 for predicting no change", "work of separation": "an error in a change of 1.04 J/m², against a bar of 0.45 and 0.54 for predicting no change"}}, "known_limit": "Against measurements of liquid metals on crystals with a gap, this method's works of separation did worse than predicting no change. They are those of ideal, clean faces, and can be many times the measured ones, above all on diamond, SiC and nitrides. Where our DFT code holds a lanthanide's 4f shell in the core, it uses pslibrary's PAW files with an added f projector. That projector was set by agreement with VASP, so a repeat in VASP isn't wholly independent.", "warnings": ["The 4f electrons of Gd are held in the core, as for a trivalent atom, by pslibrary's PAW files with an added f projector that was set by agreement with VASP.", "Nothing tests how far the two crystals would react in time, or whether this interface could be grown. Other faces, endings or oxygen contents can give very different values."], "caution": "Some of these results are doubtful; see the notes after them.", "substrate": {"formula": "GdAlO3", "space_group": "Pnma", "lattice_lengths_A": [5.278, 7.403, 5.214], "face": "(100)", "cells_in_the_ending": 1, "outer_planes_before_relaxing": "O₂, GdAl₂O₂ at 1.1 Å, Gd at 1.3 Å, O₂ at 2.3 Å", "on_the_relaxed_bare_face": "each element's outermost atom lies at a depth of 0.0 Å for O, 0.7 Å for Gd and 1.0 Å for Al", "hse06_gap_eV": 6.84, "r2scan_rvv10_gap_without_spin_orbit_coupling_eV": 5.81, "spin_orbit_coupling_included": true, "bare_ionisation_energy_eV": 7.83, "bare_electron_affinity_eV": 0.99}, "film": {"formula": "Li", "space_group": "Im-3m", "lattice_lengths_A": [3.474, 3.474, 3.474], "face": "(110)", "cells_in_the_ending": 1, "outer_planes_before_relaxing": "Li, Li at 2.5 Å", "note": "The lattice lengths are the unstrained crystal's, and the bare levels the strained film's.", "bare_work_function_eV": 3.28}, "fit": "9 cells of Li(110) on 2 of GdAlO₃(100), with [1-1-1] along [01-1], in 77.2 Å² and 185 atoms; the film is strained by +0.4% and +0.1% in the plane and −0.2% along its normal", "values": {"electron_barrier_eV": 2.03, "hole_barrier_eV": 4.81, "work_of_separation_J_per_m2": 1.39, "shortest_distance_across_A": 1.84, "interface_dipole_eV": 0.26}, "standard_errors": {}, "definitions": {"electron_barrier_eV": "The substrate's conduction edge less the Fermi level.", "hole_barrier_eV": "The Fermi level less the substrate's valence edge.", "work_of_separation_J_per_m2": "The energy to part the interface into two relaxed slabs, with the film still strained.", "shortest_distance_across_A": "The shortest distance between an atom of the substrate and one of the film.", "interface_dipole_eV": "How far joining raises the film's levels against the substrate's, from where a common vacuum level puts them."}, "search": ["the learned potential PET-MAD, with D3's dispersion, relaxed 32 placings, and has a work of separation of 1.43 J/m² for this one", "GdAlO₃ ends, before relaxing and in one cell of its face, in O₂, GdAl₂O₂ at 1.1 Å, Gd at 1.3 Å, O₂ at 2.3 Å", "the potential has no spin, and was given Y in place of Gd"], "other_endings": [], "bonding": "shortest distance across 1.84 Å (Li–O, the film's atom first); contacts within 1.17 times their covalent radii and 0.7 Å of both atoms' shortest: Li–O 16.8 per nm² at 1.84–2.26 Å, Li–Al 2.6 per nm² at 2.58–2.59 Å", "structure": {"cell_A": [[5.214, 7.403, 0.0], [-5.214, 7.403, 0.0], [0.0, 0.0, 43.2]], "symbols": "O O Gd O Al Al O Gd O O O O Gd O Al Al O Gd O O O O Gd O Al Al O Gd O O O O Gd O Al Al O Gd O O O O Gd O Al Al O Gd O O O O Gd O Al Al O Gd O O O O Gd O Al Al O Gd O O O O Gd O Al Al O Gd O O O O Gd O Al Al O Gd O O O O Gd O Al Al O Gd O O O O Gd O Al Al O Gd O O O O Gd O Al Al O Gd O O O O Gd O Al Al O Gd O O O O Gd O Al Al O Gd O O Li Li Li Li Li Li Li Li Li Li Li Li Li Li Li Li Li Li Li Li Li Li Li Li Li Li Li Li Li Li Li Li Li Li Li Li Li Li Li Li Li Li Li Li Li", "substrate_atoms": 140, "positions_from_the_learned_potential_A": [[-1.66, 10.99, 7.18], [-1.65, 7.52, 7.18], [2.77, 5.55, 7.86], [0.44, 1.85, 7.91], [5.09, 7.5, 8.18], [-0.12, 3.61, 8.17], [-0.23, 12.96, 8.13], [-2.57, 9.26, 8.24], [1.51, 4.0, 9.12], [1.51, 7.11, 9.12], [-1.05, 10.79, 9.72], [-1.05, 7.71, 9.72], [0.11, 5.55, 10.46], [-3.04, 9.25, 10.62], [-2.61, 7.42, 10.71], [-2.61, 11.09, 10.71], [3.03, 5.55, 10.79], [-0.04, 9.25, 11.02], [1.1, 4.01, 11.83], [1.1, 7.09, 11.83], [-1.54, 10.79, 12.28], [-1.54, 7.72, 12.28], [2.56, 5.55, 13.15], [0.4, 1.85, 13.28], [0.0, 0.0, 13.36], [0.0, 3.7, 13.36], [-0.4, 12.95, 13.44], [-2.56, 9.25, 13.58], [1.49, 4.0, 14.49], [1.49, 7.1, 14.49], [-1.12, 10.8, 14.87], [-1.12, 7.7, 14.87], [0.05, 5.55, 15.79], [-3.0, 9.25, 15.92], [-2.61, 7.4, 16.0], [-2.61, 11.1, 16.0], [3.0, 5.55, 16.08], [-0.05, 9.25, 16.22], [1.12, 4.0, 17.13], [1.12, 7.1, 17.13], [-1.49, 10.8, 17.51], [-1.49, 7.7, 17.51], [2.56, 5.55, 18.43], [0.4, 1.85, 18.56], [0.0, 0.0, 18.64], [0.0, 3.7, 18.64], [-0.4, 12.95, 18.72], [-2.56, 9.25, 18.86], [1.52, 4.02, 19.76], [1.52, 7.08, 19.76], [-1.09, 10.79, 20.2], [-1.09, 7.71, 20.2], [0.05, 5.55, 20.98], [-3.04, 9.25, 21.19], [-2.61, 7.4, 21.28], [2.6, 3.7, 21.28], [3.04, 5.55, 21.41], [-0.06, 9.25, 21.53], [1.07, 4.03, 22.37], [1.05, 7.09, 22.34], [-1.54, 10.77, 22.9], [-1.54, 7.73, 22.9], [2.55, 5.55, 23.66], [0.28, 1.85, 23.85], [0.02, 14.73, 23.88], [0.03, 3.78, 23.88], [-0.46, 12.93, 24.07], [-2.7, 9.25, 24.14], [1.47, 3.94, 25.07], [1.56, 7.15, 24.97], [-1.66, 3.58, 7.18], [3.56, 7.52, 7.18], [-2.44, 5.55, 7.86], [0.44, 9.25, 7.91], [-0.12, 7.5, 8.18], [-0.12, 11.01, 8.17], [-0.23, 5.55, 8.13], [2.64, 9.26, 8.24], [1.51, 11.4, 9.12], [-3.7, 7.11, 9.12], [-1.05, 3.39, 9.72], [4.16, 7.71, 9.72], [0.11, 12.96, 10.46], [2.17, 9.25, 10.62], [2.6, 7.42, 10.71], [2.6, 11.09, 10.71], [-2.19, 5.55, 10.79], [-0.04, 1.85, 11.02], [1.1, 11.42, 11.83], [-4.12, 7.09, 11.83], [-1.54, 3.39, 12.28], [3.68, 7.72, 12.28], [-2.66, 5.55, 13.15], [0.4, 9.25, 13.28], [0.0, 7.4, 13.36], [-0.0, 11.1, 13.36], [-0.4, 5.55, 13.44], [2.66, 9.25, 13.58], [1.49, 11.4, 14.49], [-3.73, 7.1, 14.49], [-1.12, 3.4, 14.87], [4.1, 7.7, 14.87], [0.05, 12.95, 15.79], [2.21, 9.25, 15.92], [2.61, 7.4, 16.0], [2.61, 11.1, 16.0], [-2.21, 5.55, 16.08], [-0.05, 1.85, 16.22], [1.12, 11.4, 17.13], [-4.1, 7.1, 17.13], [-1.49, 3.4, 17.51], [3.73, 7.7, 17.51], [-2.66, 5.55, 18.43], [0.4, 9.25, 18.56], [0.0, 7.4, 18.64], [-0.0, 11.1, 18.64], [-0.4, 5.55, 18.72], [2.66, 9.25, 18.86], [1.52, 11.43, 19.76], [-3.7, 7.08, 19.76], [-1.09, 3.4, 20.2], [4.12, 7.7, 20.2], [0.05, 12.96, 20.98], [2.19, 9.26, 21.17], [2.59, 7.4, 21.29], [2.59, 11.11, 21.28], [-2.18, 5.56, 21.4], [-0.08, 1.85, 21.52], [1.05, 11.42, 22.33], [-4.14, 7.08, 22.38], [-1.55, 3.42, 22.9], [3.66, 7.7, 22.9], [-2.67, 5.56, 23.66], [0.38, 9.25, 23.91], [0.06, 7.37, 23.88], [0.06, 11.14, 23.87], [-0.45, 5.57, 24.08], [2.63, 9.27, 24.24], [1.56, 11.37, 24.97], [-3.74, 7.16, 25.06], [1.48, 5.97, 36.02], [0.9, 7.61, 33.67], [1.48, 5.96, 31.25], [0.55, 7.45, 28.78], [0.47, 5.7, 25.88], [3.21, 8.43, 36.02], [2.64, 10.08, 33.67], [3.22, 8.43, 31.25], [2.82, 9.5, 28.51], [2.58, 7.27, 26.52], [0.32, 9.26, 36.02], [-0.26, 10.9, 33.67], [0.32, 9.25, 31.25], [0.06, 11.11, 28.7], [0.01, 9.24, 26.1], [-0.26, 3.5, 36.02], [-0.84, 5.14, 33.67], [-0.26, 3.5, 31.25], [-0.96, 4.89, 28.73], [0.31, 3.2, 26.56], [2.06, 11.72, 36.02], [-3.74, 5.97, 33.67], [2.06, 11.72, 31.25], [-3.5, 6.2, 28.94], [-2.68, 3.94, 26.55], [-0.84, 12.55, 36.02], [3.8, 6.79, 33.67], [-0.84, 12.54, 31.25], [4.02, 6.61, 28.79], [0.4, 12.8, 25.86], [-1.42, 6.79, 36.02], [-2.0, 8.43, 33.67], [-1.42, 6.79, 31.25], [-2.0, 9.0, 28.51], [-2.35, 7.23, 26.45], [-4.32, 7.61, 36.02], [0.32, 1.85, 33.67], [-4.32, 7.61, 31.25], [0.47, 1.86, 29.05], [-4.85, 7.9, 26.55], [-2.58, 10.08, 36.02], [2.06, 4.32, 33.67], [-2.58, 10.08, 31.25], [1.98, 4.54, 28.99], [-2.37, 11.19, 26.47]], "relaxed_positions_A": [[-1.66, 10.99, 7.18], [-1.65, 7.52, 7.18], [2.77, 5.55, 7.86], [0.44, 1.85, 7.91], [5.09, 7.5, 8.18], [-0.12, 3.61, 8.17], [-0.23, 12.96, 8.13], [-2.57, 9.26, 8.24], [1.51, 4.0, 9.12], [1.51, 7.11, 9.12], [-1.05, 10.79, 9.72], [-1.05, 7.71, 9.72], [0.11, 5.55, 10.46], [-3.04, 9.25, 10.62], [-2.61, 7.42, 10.71], [-2.61, 11.09, 10.71], [3.03, 5.55, 10.79], [-0.04, 9.25, 11.02], [1.1, 4.01, 11.83], [1.1, 7.09, 11.83], [-1.54, 10.79, 12.28], [-1.54, 7.72, 12.28], [2.56, 5.55, 13.15], [0.4, 1.85, 13.28], [0.0, 0.0, 13.36], [0.0, 3.7, 13.36], [-0.4, 12.95, 13.44], [-2.56, 9.25, 13.58], [1.49, 4.0, 14.49], [1.49, 7.1, 14.49], [-1.12, 10.8, 14.87], [-1.12, 7.7, 14.87], [0.05, 5.55, 15.79], [-3.0, 9.25, 15.92], [-2.61, 7.4, 16.0], [-2.61, 11.1, 16.0], [3.0, 5.55, 16.08], [-0.05, 9.25, 16.22], [1.12, 4.0, 17.13], [1.12, 7.1, 17.13], [-1.49, 10.8, 17.51], [-1.49, 7.7, 17.51], [2.56, 5.55, 18.43], [0.4, 1.85, 18.56], [0.0, 0.0, 18.64], [0.0, 3.7, 18.64], [-0.4, 12.95, 18.72], [-2.56, 9.25, 18.86], [1.5, 4.0, 19.77], [1.5, 7.1, 19.76], [-1.11, 10.81, 20.17], [-1.11, 7.7, 20.17], [0.05, 5.55, 21.05], [-3.01, 9.25, 21.19], [-2.61, 7.41, 21.29], [2.61, 3.7, 21.29], [3.0, 5.55, 21.38], [-0.05, 9.25, 21.53], [1.11, 3.97, 22.39], [1.09, 7.14, 22.35], [-1.51, 10.78, 22.86], [-1.51, 7.72, 22.86], [2.57, 5.55, 23.73], [0.29, 1.85, 23.87], [0.04, 14.75, 23.88], [0.04, 3.76, 23.88], [-0.37, 12.94, 23.92], [-2.67, 9.25, 24.18], [1.44, 3.94, 25.09], [1.51, 7.16, 25.01], [-1.66, 3.58, 7.18], [3.56, 7.52, 7.18], [-2.44, 5.55, 7.86], [0.44, 9.25, 7.91], [-0.12, 7.5, 8.18], [-0.12, 11.01, 8.17], [-0.23, 5.55, 8.13], [2.64, 9.26, 8.24], [1.51, 11.4, 9.12], [-3.7, 7.11, 9.12], [-1.05, 3.39, 9.72], [4.16, 7.71, 9.72], [0.11, 12.96, 10.46], [2.17, 9.25, 10.62], [2.6, 7.42, 10.71], [2.6, 11.09, 10.71], [-2.19, 5.55, 10.79], [-0.04, 1.85, 11.02], [1.1, 11.42, 11.83], [-4.12, 7.09, 11.83], [-1.54, 3.39, 12.28], [3.68, 7.72, 12.28], [-2.66, 5.55, 13.15], [0.4, 9.25, 13.28], [0.0, 7.4, 13.36], [0.0, 11.1, 13.36], [-0.4, 5.55, 13.44], [2.66, 9.25, 13.58], [1.49, 11.4, 14.49], [-3.73, 7.1, 14.49], [-1.12, 3.4, 14.87], [4.1, 7.7, 14.87], [0.05, 12.95, 15.79], [2.21, 9.25, 15.92], [2.61, 7.4, 16.0], [2.61, 11.1, 16.0], [-2.21, 5.55, 16.08], [-0.05, 1.85, 16.22], [1.12, 11.4, 17.13], [-4.1, 7.1, 17.13], [-1.49, 3.4, 17.51], [3.73, 7.7, 17.51], [-2.66, 5.55, 18.43], [0.4, 9.25, 18.56], [0.0, 7.4, 18.64], [0.0, 11.1, 18.64], [-0.4, 5.55, 18.72], [2.66, 9.25, 18.86], [1.5, 11.4, 19.76], [-3.72, 7.1, 19.77], [-1.11, 3.41, 20.17], [4.11, 7.69, 20.17], [0.05, 12.95, 21.05], [2.23, 9.25, 21.18], [2.6, 7.41, 21.29], [2.6, 11.1, 21.28], [-2.22, 5.56, 21.38], [-0.07, 1.85, 21.52], [1.09, 11.36, 22.35], [-4.1, 7.13, 22.39], [-1.52, 3.42, 22.86], [3.69, 7.69, 22.86], [-2.64, 5.55, 23.72], [0.34, 9.25, 23.93], [0.06, 7.38, 23.87], [0.06, 11.13, 23.87], [-0.37, 5.57, 23.92], [2.65, 9.26, 24.25], [1.5, 11.35, 25.0], [-3.76, 7.16, 25.08], [1.49, 5.98, 36.07], [0.91, 7.63, 33.71], [1.49, 5.98, 31.3], [0.54, 7.45, 28.83], [0.33, 5.72, 25.84], [3.23, 8.45, 36.07], [2.65, 10.1, 33.71], [3.23, 8.45, 31.3], [2.8, 9.56, 28.66], [2.5, 7.22, 26.57], [0.33, 9.27, 36.07], [-0.24, 10.92, 33.71], [0.33, 9.27, 31.3], [-0.01, 11.13, 28.71], [-0.0, 9.23, 26.09], [-0.25, 3.52, 36.07], [-0.82, 5.16, 33.71], [-0.24, 3.51, 31.3], [-0.95, 4.93, 28.74], [0.26, 3.2, 26.53], [2.07, 11.74, 36.07], [-3.72, 5.98, 33.71], [2.07, 11.74, 31.3], [-3.52, 6.2, 29.01], [-2.74, 3.94, 26.57], [-0.83, 12.56, 36.07], [3.81, 6.81, 33.71], [-0.82, 12.56, 31.3], [4.0, 6.64, 28.83], [0.3, 12.77, 25.84], [-1.4, 6.81, 36.07], [-1.98, 8.45, 33.71], [-1.4, 6.8, 31.3], [-2.0, 8.96, 28.53], [-2.43, 7.15, 26.48], [-4.3, 7.63, 36.07], [0.34, 1.87, 33.71], [-4.3, 7.63, 31.3], [0.45, 1.87, 29.07], [-4.9, 7.88, 26.54], [-2.56, 10.1, 36.07], [2.07, 4.34, 33.71], [-2.56, 10.09, 31.3], [1.99, 4.5, 29.05], [-2.44, 11.26, 26.5]], "largest_force_eV_per_A": 0.055}, "notes_on_the_results": {"warnings": ["The joined cell has rearranged, moving an atom of Li in Li by 1.4 Å, and another search could end elsewhere."]}, "run_times": ["structure search with the learned potential PET-MAD and D3 (185 atoms): 318 s on 16 vCPUs (AMD EPYC).", "r²SCAN+rVV10 potentials and edges of a bulk crystal in our DFT code (20 atoms): 5 s on 16 vCPUs (AMD EPYC).", "HSE06 band edges of a bulk crystal in our DFT code (20 atoms): 28 s on 16 vCPUs (AMD EPYC).", "r²SCAN+rVV10 relaxation of a slab in our DFT code, 2 runs (140 to 185 atoms): 349 to 2,363 s each on 16 vCPUs (AMD EPYC, Intel Xeon).", "r²SCAN+rVV10 single point of a slab in our DFT code, 2 runs (140 to 185 atoms): 282 to 1,804 s each on 16 vCPUs (AMD EPYC, Intel Xeon).", "r²SCAN+rVV10 relaxation of a slab in our DFT code (45 atoms): 17 s on 16 vCPUs (Intel Xeon).", "r²SCAN+rVV10 single point of a slab in our DFT code (45 atoms): 21 s on 16 vCPUs (Intel Xeon)."]}